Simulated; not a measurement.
{"formula": "Ra2AgScO4", "space_group": "P4/mmm", "property": "Bader charges", "method": {"name": "r²SCAN, with Bader's analysis of the density", "program": "our DFT code", "known_error": "In our tests on over 100 crystals, our DFT code's and VASP's mean charges of an element differed by 0.01 e in the median, and by about 0.3 e at most, in perchlorates, where our DFT code's match a calculation with all the electrons."}, "notes": ["Sites are numbered by element in the order of the structure's list, and are given only where an element's atoms differ by 0.05 e or more.", "A Bader charge is not an oxidation state: in a salt it's usually smaller, and in an alloy it also counts how the atoms share the space.", "Our own script averages the atoms' charges, and gives any maximum of the density on a bond between two like atoms of a non-metal or metalloid to those atoms.", "The values leave out spin–orbit coupling.", "The remaining notes are on the crystal's structure and ground state.", "Nearly all the compounds of Ra from which the hull is built are copies of like elements' compounds, so a missing competing phase is likelier than usual.", "r²SCAN puts Cu's and Ag's filled d levels too high, so such a compound's gap is typically 0.8 to 1.5 eV too narrow, and can close."], "values": {"mean_charges_e": {"Ag": 0.3, "Ra": 1.55, "Sc": 2.07, "O": -1.37}, "charges_of_unlike_sites_e": {"O1": -1.43, "O2": -1.31}, "mean_basin_volumes_Å3": {"Ag": 28.1, "Ra": 27.9, "Sc": 8.3, "O": 13.9}}, "structure": {"cell": {"a": 4.19, "c": 8.426}, "sites": [["Ag", "1a", 0, 0, 0], ["Ra", "2h", 0.5, 0.5, 0.2725], ["Sc", "1b", 0, 0, 0.5], ["O", "2e", 0, 0.5, 0.5], ["O", "2g", 0, 0, 0.2397]], "relaxed_in": "r²SCAN", "starting_structure": "a guess, made by putting other elements into another crystal's structure, with its cell estimated from like compounds, by learned potentials and a fit to DFT's volumes"}, "ground_state": {"method": "r²SCAN", "program": "our DFT code", "energy_above_hull_meV_per_atom": 0, "magnetic_order": "none"}, "run_times": {"this_property": ["Our DFT code, r²SCAN single point with Bader charges (8 atoms, 294 k-points): 23 s on 4 vCPUs (Intel Xeon)."]}}